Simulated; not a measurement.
{"material": "F-43m InP(110) on Fm-3m Cs₂PbCl₆(110)", "family": "junctions of semiconductors and insulators", "design": {"substrate": "Cs2PbCl6", "film": "InP", "fit": 1}, "method": "One abrupt interface between two stoichiometric slabs in vacuum, at 0 K, with the film strained to the substrate. Indices are on the axes of each space group's standard setting. Each crystal was relaxed beforehand in r²SCAN+rVV10 in VASP. The learned potential PET-MAD ranked its faces and endings, and with D3 chose the arrangement, and but for magnetic metals and some other magnets set the film's thinning and inner displacements and each slab's far face, which DFT holds as they are. r²SCAN+rVV10 in our DFT code (PAW, 480 eV, dipole correction) relaxed up to 6 Å on each side of the interface, and the same atoms of each slab alone, for up to three pairs of endings. The values are those of the pair with the highest work of separation less the cost of its two cuts, which is the potential's less what the bare slabs gain in DFT. Band edges are those of the unstrained bulk crystals in HSE06, plus any spin–orbit shift from r²SCAN in VASP, lined up by the atoms' potentials in each slab's middle, and followed to the interface along any field there.", "check_against_measurements": {"summary": "The valence offsets were compared with published measurements on 103 pairs, whatever face was measured, and the conduction offsets on 40, many of them derived from measured gaps. They were 0.91 and 0.93 eV off (root mean square). Half of the valence offsets were within 0.38 eV, but 19 missed by over 1 eV, and the worst by 3.9 eV. Sorted afterwards, those with a face that is said to be made neutral by a partly filled plane, or with a warning of a field, did no better than predicting no change, and those with a gap of over 6 eV were about 1.2 eV off. The work and the dipole are unchecked. About a fifth of the library was added after this comparison: most of its magnets, ordered alloys and semimetals, every crystal of over 24 atoms, and those with Pr, Nd or a noble gas.", "properties": {"valence offset": {"bar": "missed, with a mean error in a change of 0.92 eV, against a bar of 0.35 and 1.76 for predicting no change", "least_change_taken_as_resolved": "0.95 eV"}, "conduction offset": {"bar": "missed, with a mean error in a change of 0.70 eV, against a bar of 0.35 and 1.42 for predicting no change", "least_change_taken_as_resolved": "0.95 eV"}}}, "known_limit": "Our DFT code often warns that a k-mesh, which is shifted off Γ, lacks the crystal's symmetry. For 107 bulk crystals with that warning, the HSE06 gaps were within 0.1 eV of VASP's. Its effect on the slabs is untested.", "warnings": ["Nothing tests how far the two crystals would react in time, or whether this interface could be grown. Other faces, endings or oxygen contents can give very different values."], "caution": "Some of these results are doubtful; see the notes after them.", "substrate": {"formula": "Cs2PbCl6", "space_group": "Fm-3m", "lattice_lengths_A": [10.377, 10.377, 10.377], "face": "(110)", "cells_in_the_ending": 1, "outer_planes_before_relaxing": "Cl₂, Cs₂PbCl₂ at 1.8 Å (the cut goes through a plane of Cl₄, and leaves it partly filled, with Cl₂)", "on_the_relaxed_bare_face": "each element's outermost atom lies at a depth of 0.0 Å for Cl, 1.7 Å for Pb and 1.8 Å for Cs", "hse06_gap_eV": 2.42, "r2scan_rvv10_gap_without_spin_orbit_coupling_eV": 1.59, "spin_orbit_coupling_included": true, "bare_ionisation_energy_eV": 8.33, "bare_electron_affinity_eV": 5.91}, "film": {"formula": "InP", "space_group": "F-43m", "lattice_lengths_A": [5.886, 5.886, 5.886], "face": "(110)", "cells_in_the_ending": 1, "outer_planes_before_relaxing": "InP, InP at 2.1 Å", "on_the_relaxed_bare_face": "each element's outermost atom lies at a depth of 0.0 Å for P and 0.6 Å for In", "note": "The lattice lengths are the unstrained crystal's, and the bare levels the strained film's.", "hse06_gap_eV": 1.38, "r2scan_rvv10_gap_without_spin_orbit_coupling_eV": 1.06, "spin_orbit_coupling_included": true, "bare_ionisation_energy_eV": 5.66, "bare_electron_affinity_eV": 4.28}, "fit": "3 cells of InP(110) on 1 of Cs₂PbCl₆(110), with [1-1-2] along [1-10], in 76.1 Å² and 111 atoms; the film is strained by +1.8% and +1.8% in the plane and −1.1% along its normal", "values": {"valence_offset_eV": 2.14, "conduction_offset_eV": 1.1, "work_of_separation_J_per_m2": 0.78, "shortest_distance_across_A": 2.1, "interface_dipole_eV": -0.53, "alignment": "staggered (type II), with the lower conduction edge in Cs₂PbCl₆ and the higher valence edge in InP"}, "standard_errors": {"valence_offset_eV": 0.2, "conduction_offset_eV": 0.2, "interface_dipole_eV": 0.2}, "definitions": {"valence_offset_eV": "The film's valence edge less the substrate's.", "conduction_offset_eV": "The film's conduction edge less the substrate's.", "work_of_separation_J_per_m2": "The energy to part the interface into two relaxed slabs, with the film still strained.", "shortest_distance_across_A": "The shortest distance between an atom of the substrate and one of the film.", "interface_dipole_eV": "How far joining raises the film's levels against the substrate's, from where a common vacuum level puts them.", "standard_errors": "Rough allowances for tied endings, a field in a slab, charge in r²SCAN's bands or a semimetal's gap on the k-mesh. They aren't statistical, and leave out the method's own error."}, "search": ["the learned potential PET-MAD, with D3's dispersion, relaxed 32 placings, and has a work of separation of 0.81 J/m² for this one", "Cs₂PbCl₆ ends, before relaxing and in one cell of its face, in Cl₂, Cs₂PbCl₂ at 1.8 Å (the cut goes through a plane of Cl₄, and leaves it partly filled, with Cl₂)", "InP ends, before relaxing and in one cell of its face, in InP, InP at 2.1 Å"], "other_endings": [], "bonding": "shortest distance across 2.10 Å (P–Cl, the film's atom first); contacts within 1.17 times their covalent radii and 0.7 Å of both atoms' shortest: P–Cl 1.3 per nm² at 2.10 Å, In–Cl 2.6 per nm² at 2.46–2.50 Å, P–Cs 1.3 per nm² at 3.86 Å", "structure": {"cell_A": [[7.337, 0.0, 0.0], [0.0, 10.377, 0.0], [0.0, 0.0, 56.0]], "symbols": "Cl Cl Cs Cs Pb Cl Cl Cl Cl Cl Cl Cs Cs Pb Cl Cl Cl Cl Cl Cl Cs Cs Pb Cl Cl Cl Cl Cl Cl Cs Cs Pb Cl Cl Cl Cl Cl Cl Cs Cs Pb Cl Cl Cl Cl In P In P In P In P In P In P In P In P In P In P In P In P In P In P In P In P In P In P In P In P In P In P In P In P In P In P In P In P In P In P In P In P In P", "substrate_atoms": 45, "positions_from_the_learned_potential_A": [[5.48, 10.38, 7.34], [1.84, 10.37, 7.34], [3.67, 2.47, 9.18], [3.67, 7.9, 9.17], [7.33, 10.37, 9.03], [7.33, 7.83, 9.11], [7.33, 2.54, 9.11], [1.77, 10.37, 10.9], [5.56, 10.37, 10.9], [1.89, 5.19, 10.94], [5.44, 5.19, 10.94], [0.0, 7.78, 12.77], [0.0, 2.59, 12.77], [3.67, 5.19, 12.77], [3.67, 2.64, 12.77], [3.67, 7.73, 12.77], [5.47, 5.19, 14.57], [1.87, 5.19, 14.57], [5.54, 0.0, 14.64], [1.8, 0.0, 14.64], [3.67, 2.59, 16.44], [3.67, 7.78, 16.44], [0.0, 0.0, 16.44], [0.0, 7.83, 16.44], [0.0, 2.54, 16.44], [1.8, 0.0, 18.24], [5.54, 0.0, 18.24], [1.87, 5.19, 18.31], [5.47, 5.19, 18.31], [7.32, 7.82, 20.04], [0.0, 2.5, 20.16], [3.67, 5.23, 20.09], [3.67, 2.67, 20.11], [3.66, 7.75, 20.11], [5.45, 5.25, 21.96], [1.86, 5.23, 21.94], [5.47, 10.1, 22.3], [1.84, 10.16, 22.07], [3.69, 2.52, 23.5], [3.56, 7.7, 23.82], [0.12, 10.34, 24.03], [0.53, 7.27, 25.89], [0.06, 2.56, 23.79], [2.78, 0.19, 25.95], [6.01, 1.1, 26.7], [1.75, 1.27, 48.02], [6.88, 0.24, 48.66], [5.75, 1.05, 46.49], [3.34, 0.16, 46.4], [2.08, 1.05, 44.33], [6.99, 0.17, 44.38], [5.77, 1.03, 42.3], [3.34, 0.15, 42.3], [2.1, 1.03, 40.25], [7.01, 0.15, 40.25], [5.77, 1.03, 38.19], [3.34, 0.15, 38.19], [2.1, 1.03, 36.13], [7.01, 0.15, 36.13], [5.77, 1.03, 34.08], [3.34, 0.15, 34.08], [2.1, 1.05, 32.03], [7.04, 0.13, 32.08], [5.72, 1.06, 30.12], [3.34, 0.14, 29.98], [2.11, 1.26, 28.06], [7.09, 0.11, 28.21], [4.2, 4.73, 48.02], [1.98, 3.7, 48.66], [0.86, 4.5, 46.49], [5.79, 3.62, 46.4], [4.53, 4.5, 44.33], [2.1, 3.63, 44.38], [0.87, 4.49, 42.3], [5.79, 3.61, 42.3], [4.54, 4.49, 40.25], [2.12, 3.61, 40.25], [0.87, 4.49, 38.19], [5.79, 3.61, 38.19], [4.54, 4.49, 36.13], [2.12, 3.61, 36.13], [0.87, 4.49, 34.08], [5.79, 3.61, 34.08], [4.54, 4.52, 32.05], [2.1, 3.63, 31.99], [0.9, 4.48, 29.85], [5.8, 3.62, 29.98], [4.21, 4.71, 28.33], [2.0, 3.74, 27.66], [6.64, 8.19, 48.02], [4.43, 7.16, 48.66], [3.3, 7.96, 46.49], [0.89, 7.07, 46.4], [6.97, 7.96, 44.33], [4.54, 7.09, 44.38], [3.32, 7.95, 42.3], [0.9, 7.07, 42.3], [6.99, 7.95, 40.25], [4.56, 7.07, 40.25], [3.32, 7.95, 38.19], [0.9, 7.07, 38.19], [6.99, 7.95, 36.13], [4.56, 7.07, 36.13], [3.32, 7.95, 34.08], [0.9, 7.07, 34.08], [6.98, 7.92, 32.01], [4.54, 7.1, 31.99], [3.34, 7.94, 29.84], [0.9, 7.07, 29.95], [6.8, 7.85, 27.99], [4.4, 7.13, 27.68]], "relaxed_positions_A": [[5.48, 10.38, 7.34], [1.84, 10.37, 7.34], [3.67, 2.47, 9.18], [3.67, 7.9, 9.17], [7.33, 10.37, 9.03], [7.33, 7.83, 9.11], [7.33, 2.54, 9.11], [1.77, 10.37, 10.9], [5.56, 10.37, 10.9], [1.89, 5.19, 10.94], [5.44, 5.19, 10.94], [0.0, 7.78, 12.77], [0.0, 2.59, 12.77], [3.67, 5.19, 12.77], [3.67, 2.64, 12.77], [3.67, 7.73, 12.77], [5.47, 5.19, 14.57], [1.87, 5.19, 14.57], [5.54, 0.0, 14.64], [1.8, 0.0, 14.64], [3.67, 2.59, 16.44], [3.67, 7.78, 16.44], [0.0, 0.0, 16.44], [0.0, 7.83, 16.44], [0.0, 2.54, 16.44], [1.8, 0.0, 18.24], [5.54, 0.0, 18.24], [1.87, 5.19, 18.31], [5.47, 5.19, 18.31], [7.32, 7.83, 20.09], [0.0, 2.47, 20.24], [3.67, 5.22, 20.1], [3.67, 2.67, 20.1], [3.67, 7.74, 20.11], [5.46, 5.23, 21.93], [1.87, 5.21, 21.93], [5.5, 10.11, 22.27], [1.87, 10.16, 22.09], [3.71, 2.51, 23.55], [3.6, 7.69, 23.88], [0.14, 10.35, 24.07], [0.46, 7.35, 25.75], [0.08, 2.59, 23.78], [2.75, 0.17, 25.88], [5.96, 1.1, 26.66], [1.76, 1.27, 47.98], [6.88, 0.24, 48.63], [5.76, 1.04, 46.45], [3.34, 0.15, 46.37], [2.09, 1.04, 44.29], [6.99, 0.17, 44.35], [5.77, 1.03, 42.27], [3.35, 0.15, 42.27], [2.1, 1.03, 40.21], [7.02, 0.15, 40.21], [5.77, 1.03, 38.16], [3.35, 0.15, 38.16], [2.1, 1.03, 36.1], [7.02, 0.15, 36.1], [5.77, 1.03, 34.04], [3.35, 0.15, 34.04], [2.11, 1.05, 32.0], [7.04, 0.12, 32.05], [5.71, 1.06, 30.1], [3.34, 0.14, 29.94], [2.1, 1.27, 28.03], [7.07, 0.12, 28.15], [4.2, 4.73, 47.98], [1.99, 3.7, 48.63], [0.86, 4.5, 46.45], [5.79, 3.61, 46.37], [4.53, 4.5, 44.29], [2.1, 3.63, 44.35], [0.88, 4.49, 42.27], [5.79, 3.61, 42.27], [4.55, 4.49, 40.21], [2.12, 3.61, 40.21], [0.88, 4.49, 38.16], [5.79, 3.61, 38.16], [4.55, 4.49, 36.1], [2.12, 3.61, 36.1], [0.88, 4.49, 34.04], [5.79, 3.61, 34.04], [4.54, 4.51, 32.0], [2.11, 3.63, 31.95], [0.92, 4.48, 29.8], [5.81, 3.62, 29.93], [4.22, 4.7, 28.28], [2.0, 3.74, 27.59], [6.65, 8.19, 47.98], [4.44, 7.16, 48.63], [3.31, 7.96, 46.45], [0.9, 7.07, 46.37], [6.98, 7.96, 44.29], [4.55, 7.08, 44.35], [3.32, 7.95, 42.27], [0.9, 7.07, 42.27], [6.99, 7.95, 40.21], [4.57, 7.07, 40.21], [3.32, 7.95, 38.16], [0.9, 7.07, 38.16], [6.99, 7.95, 36.1], [4.57, 7.07, 36.1], [3.32, 7.95, 34.04], [0.9, 7.07, 34.04], [6.98, 7.91, 31.97], [4.54, 7.09, 31.95], [3.34, 7.93, 29.8], [0.9, 7.07, 29.89], [6.78, 7.86, 27.94], [4.39, 7.12, 27.62]], "largest_force_eV_per_A": 0.02}, "notes_on_the_results": {"warnings": ["Cs₂PbCl₆'s bare levels, and so the dipole, are those of its partly filled plane, and may be far from a real surface's. So may the line-up, where the crystals hardly bond.", "In r²SCAN's narrower gaps the two crystals' bands overlap, so charge that passes between them may make the offsets too small.", "The joined cell has rearranged, moving an atom of Cl in Cs₂PbCl₆ by 2.1 Å, and another search could end elsewhere.", "The crystals have begun to react or mix, and the values include that. These atoms have lost at least half of their shortest bonds to their own crystal, and are bonded to the other: 1 Cl of Cs₂PbCl₆ (from Pb to In)."]}, "run_times": ["structure search with the learned potential PET-MAD and D3 (111 atoms): 266 s on 16 vCPUs (Intel Xeon).", "r²SCAN+rVV10 potentials and edges of a bulk crystal in our DFT code, 2 runs (2 to 9 atoms): 6 to 13 s each on 16 vCPUs (AMD EPYC, Intel Xeon).", "HSE06 band edges of a bulk crystal in our DFT code, 2 runs (2 to 9 atoms): 17 to 19 s each on 16 vCPUs (Intel Xeon).", "r²SCAN+rVV10 relaxation of a slab in our DFT code, 3 runs (45 to 111 atoms): 22 to 200 s each on 16 vCPUs (AMD EPYC, Intel Xeon).", "r²SCAN+rVV10 single point of a slab in our DFT code, 3 runs (45 to 111 atoms): 16 to 83 s each on 16 vCPUs (AMD EPYC)."]}